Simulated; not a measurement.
{"reaction": "Co(acac)2 + SiHCl3 → Co(SiCl3)(acac) + Hacac", "what": "Silylation in the gas: the SiCl3 of SiHCl3 takes the place of acac on Co, and that leaves with its H.", "abbreviations": {"Hacac": "acetylacetone (enol), C5H8O2", "acac": "acetylacetonate, C5H7O2"}, "about": "One reaction of two uncharged molecules in the gas. The first is a precursor for atomic layer or chemical vapour deposition, a fragment of one or the product of its earlier exchanges, and the other a co-reactant, etchant, by-product or radical that it may meet. Such reactions run where doses overlap, and are only analogues of those on a surface. The reaction was listed by rule, so the same pair may react faster in another way, and its molecules may never have been made. Each is taken as a monomer, though some, such as BH3 and many of Al's, dimerise. Formulas show which atoms are joined, and no multiple bonds.", "method": {"program": "PySCF 2.15.1, in Gaussian basis sets with density fitting. Elements beyond Kr have scalar-relativistic core potentials, and lighter ones no relativity.", "search": "The learned potential OrbMol-v2 searched each molecule's shapes, conformers and spins. It sought the path from random guesses with the bonds half made, and by drawing the free molecules together, and followed each saddle down on both sides. Isomers of one complex are taken to interconvert freely.", "structures": "The lowest few forms of each molecule and the lowest path's saddles were relaxed in ωB97X-D3(BJ), in def2-TZVP with def2-SVP on C and H. So were that path's intermediates, and the reactants' complex and the deepest one where the potential binds them by over 34 kJ/mol, in one whole spin. That functional also gave the harmonic vibrations (by finite differences), the dipoles, the Mayer bond orders and the Hirshfeld charges, whose free atoms are spherical, spin-restricted Hartree–Fock ones.", "energies": "Single points on those structures in def2-TZVPD, with no counterpoise correction. ωB97M-V is the main method, and each molecule has the spin that is lowest in it. Open shells are unrestricted, and so is a singlet saddle, pair's complex or molecule with a partly filled d shell, where ωB97X-D3(BJ) finds that lower. Those states were tested for stability only in that functional, from which the others start. The d⁰ molecules of Cr, Ru and Os were tested too, unless a doubt says otherwise, but are taken as open shells only where all four functionals prefer that by 8 kJ/mol or more, since exact exchange favours it. Other singlet molecules are restricted and untested. r²SCAN has no exact exchange, and usually puts barriers too low. Spin–orbit coupling is left out, but for the levels of free O, OH and halogen atoms, which are from separate first-order PBE0 runs in our DFT code.", "thermal_terms": "Ideal gases at 1 bar, of rigid rotors with unscaled harmonic vibrations, each in one conformer. The entropy of modes under about 100 cm⁻¹ is damped by Grimme's formula. All the methods share these terms.", "rates": "Transition-state theory from the free reactants over each saddle, with Eckart's tunnelling. That is in series with their meeting, as hard spheres 5 Å across, and with the products' parting, by detailed balance with such a meeting (or for a single product, with its falling apart at kT/h). They're forward rates, in the limit of high pressure, with any complex in a steady state. An error of 10 kJ/mol changes one eightfold at 300 °C. The shared entropies' error can be tenfold too, and isn't in the spread."}, "known_errors": ["Against measurements on small molecules, ωB97M-V missed three of our five marks. Its reaction enthalpies are off by 7 kJ/mol on average (8%) in 27 cases with no transition metal, which passed, and by 20 (24%) in 14 with one, which missed. Its 16 rates of abstraction are off threefold on average, which passed. Its 12 other rates are off twentyfold, and their changes between like cases by 106%, which missed. The worst are its only two of transition metals: Ti(NMe2)4 with NH3 is ten million times too slow, for no known reason, and Fe(CO)4 with H2, which changes spin, 20,000 times too fast. Its 20 activation energies are off by 7 kJ/mol (42%), which missed. In that order CCSD(T), which lacks that Ti case, is off by 6%, 16%, elevenfold, eightfold and 21%. Four more cases have no calculated rate. Nearly all the rates are of silanes and germanes, and none is of Mo, W, Ru, Rh or Ir, nor of an exchange between centres, a silylation, an addition to an oxo or a transfer of O.", "In 47 random cases with a rate, most of them small, a separate search from other random starts gave one over ten times higher in 1 (2%), by 300,000 times, and over ten times lower in 2.", "DFT refines only the potential's lowest saddle for a stage, unless that fails. "], "molecules": {"Co(acac)2": {"spin": "quartet", "reacting_bonds": ["Co–O 1.95 Å, order 0.48; summed over that group's 2 donor atoms, 0.97"], "charges_e": ["Co +0.43"], "dipole_D": 0.01, "symmetry_number": 4}, "SiHCl3": {"spin": "singlet", "reacting_bonds": ["H–Si 1.47 Å, order 0.94"], "dipole_D": 0.83, "symmetry_number": 3}, "Co(SiCl3)(acac)": {"spin": "quartet", "other_spins_over_it_kJ_mol": {"doublet": {"ωB97M-V": 34.3, "PW6B95-D3(BJ)": 28.0, "PBE0-D3(BJ)": 43.7, "r²SCAN-D4": 8.5}}, "reacting_bonds": ["Co–Si 2.37 Å, order 0.94"], "charges_e": ["Co +0.39"], "dipole_D": 7.72, "symmetry_number": 1}, "Hacac": {"spin": "singlet", "reacting_bonds": ["H–O 1.01 Å, order 0.86"], "dipole_D": 3.23, "symmetry_number": 1}}, "reaction_enthalpy_at_298_K_kJ_mol": {"ωB97M-V": 153.4, "PW6B95-D3(BJ)": 149.1, "PBE0-D3(BJ)": 137.4, "r²SCAN-D4": 144.1, "range": "16.0 kJ/mol, 11% of their mean size", "signs": "agree"}, "of_which_zero_point_kJ_mol": 5.2, "reaction_entropy_at_298_K_J_mol_K": 36.1, "ωB97M-V_reaction_free_energy_at_1_bar_kJ_mol": {"100 °C": 140.3, "200 °C": 137.4, "300 °C": 134.6, "400 °C": 131.9}, "paths": [{"whole_spin": "quartet", "tries": 208, "path": "The lowest found. A lower one may exist.", "stages": [{"imaginary_mode_cm-1": "1247i", "enthalpy_over_the_free_reactants_at_298_K_kJ_mol": {"ωB97M-V": 134.8, "PW6B95-D3(BJ)": 130.8, "PBE0-D3(BJ)": 116.1, "r²SCAN-D4": 107.0, "range": "27.8 kJ/mol, 23% of their mean size", "signs": "agree"}, "of_which_zero_point_kJ_mol": -6.6, "entropy_at_298_K_J_mol_K": -160.4, "parting": ["Co–O 1.96 Å, order 0.49; summed over that group's 2 donor atoms, 0.65", "H–Si 1.82 Å, order 0.42"], "forming": ["Co–Si 2.55 Å, order 0.48", "H–O 1.23 Å, order 0.36"], "other_bonds_between_the_two": ["Co–H 1.82 Å, order 0.19"], "charge_on_the_first_reactants_atoms_e": 0.11, "spin_on_them": 2.91, "structure_Å": "Co 0.00 0.00 0.00; C -1.81 3.27 1.95; H -0.90 3.70 2.38; H -2.54 4.06 1.73; H -2.24 2.59 2.71; C -1.46 2.43 0.75; O -0.46 1.68 0.89; C -2.25 2.58 -0.43; H -3.04 3.33 -0.39; C -1.99 2.00 -1.67; C -2.71 2.48 -2.90; H -1.96 2.75 -3.66; H -3.37 3.34 -2.70; H -3.30 1.65 -3.31; O -1.16 1.03 -1.88; C 3.03 -1.76 -2.34; H 3.56 -0.84 -2.63; H 2.39 -2.05 -3.19; H 3.76 -2.55 -2.14; C 2.15 -1.46 -1.15; O 1.31 -0.52 -1.32; C 2.31 -2.22 0.03; H 3.06 -3.01 0.02; C 1.57 -2.04 1.21; C 1.83 -2.94 2.39; H 2.02 -2.33 3.28; H 2.67 -3.63 2.23; H 0.91 -3.52 2.59; O 0.67 -1.16 1.40; Cl -2.81 -0.96 1.78; Si -2.23 -1.24 -0.17; H -1.43 0.10 -1.12; Cl -1.58 -3.18 -0.34; Cl -3.95 -1.11 -1.30"}], "lowest_complexes_found": [{"what": "the reactants' complex", "enthalpy_over_the_free_reactants_at_298_K_kJ_mol": {"ωB97M-V": -26.8, "PW6B95-D3(BJ)": -27.4, "PBE0-D3(BJ)": -23.6, "r²SCAN-D4": -22.8, "range": "4.6 kJ/mol, 18% of their mean size", "signs": "agree"}, "entropy_at_298_K_J_mol_K": -156.3, "parting": ["Co–O 1.95 Å, order 0.49; summed over that group's 2 donor atoms, 0.95", "H–Si 1.46 Å, order 0.94"], "forming": ["Co–Si 3.77 Å, order 0.00", "H–O 2.62 Å, order 0.00"], "charge_on_the_first_reactants_atoms_e": 0.0, "spin_on_them": 2.99}]}], "rates": {"°C": [100, 200, 300, 400], "log10_rate_constant_cm3_per_molecule_and_s": {"ωB97M-V": [-33.8, -29.8, -27.2, -25.3], "PW6B95-D3(BJ)": [-33.3, -29.4, -26.8, -25.0], "PBE0-D3(BJ)": [-31.2, -27.8, -25.5, -23.9], "r²SCAN-D4": [-30.0, -26.8, -24.7, -23.2], "range": [3.8, 3.0, 2.5, 2.1]}, "ωB97M-V_log10_chance_per_collision": [-24.2, -20.3, -17.7, -15.8], "ωB97M-V_limited_at_300_°C_by": "a saddle", "ωB97M-V_tunnelling_factor_at_the_highest_saddle": [1.0, 1.0, 1.0, 1.0]}, "run_times": ["search over shapes, conformers and spins, with the learned potential OrbMol-v2 (29 atoms): 114 s on 16 vCPUs (Intel Xeon).", "ωB97X-D3(BJ) relaxations and vibrations, and single points in four functionals, in PySCF, 2 runs (19 to 29 atoms): 11,269 to 15,876 s each on 16 vCPUs (AMD EPYC, Intel Xeon).", "search over shapes, conformers and spins, with the learned potential OrbMol-v2, 3 runs (5 to 19 atoms): 15 to 93 s each on 4 vCPUs (AMD EPYC).", "ωB97X-D3(BJ) relaxations and vibrations, and single points in four functionals, in PySCF, 2 runs (5 to 15 atoms): 83 to 399 s each on 8 vCPUs (AMD EPYC, Intel Xeon).", "search for a reaction's path, with the learned potential OrbMol-v2, 2 runs (34 atoms): 2,304 to 2,668 s each on 16 vCPUs (AMD EPYC).", "ωB97X-D3(BJ) saddle search and vibrations, and single points in four functionals, in PySCF (34 atoms): 20,876 s on 32 vCPUs (AMD EPYC).", "ωB97X-D3(BJ) relaxation of a complex, its vibrations, and single points in four functionals, in PySCF (34 atoms): 33,523 s on 32 vCPUs (Intel Xeon)."]}